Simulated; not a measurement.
{"material": "I4/mcm KInTe₂(211) on Fm-3m ScN(100)", "family": "junctions of semiconductors and insulators", "design": {"substrate": "ScN", "film": "KInTe2", "fit": 1}, "method": "One abrupt interface between two stoichiometric slabs in vacuum, at 0 K, with the film strained to the substrate. Indices are on the axes of each space group's standard setting. Each crystal was relaxed beforehand in r²SCAN+rVV10 in VASP. The learned potential PET-MAD ranked its faces and endings, and with D3 chose the arrangement, and but for magnetic metals and some other magnets set the film's thinning and inner displacements and each slab's far face, which DFT holds as they are. r²SCAN+rVV10 in our DFT code (PAW, 480 eV, dipole correction) relaxed up to 6 Å on each side of the interface, and the same atoms of each slab alone, for up to three pairs of endings. The values are those of the pair with the highest work of separation less the cost of its two cuts, which is the potential's less what the bare slabs gain in DFT. Band edges are those of the unstrained bulk crystals in HSE06, plus any spin–orbit shift from r²SCAN in VASP, lined up by the atoms' potentials in each slab's middle, and followed to the interface along any field there.", "check_against_measurements": {"summary": "The valence offsets were compared with published measurements on 103 pairs, whatever face was measured, and the conduction offsets on 40, many of them derived from measured gaps. They were 0.91 and 0.93 eV off (root mean square). Half of the valence offsets were within 0.38 eV, but 19 missed by over 1 eV, and the worst by 3.9 eV. Sorted afterwards, those with a face that is said to be made neutral by a partly filled plane, or with a warning of a field, did no better than predicting no change, and those with a gap of over 6 eV were about 1.2 eV off. The work and the dipole are unchecked. About a fifth of the library was added after this comparison: most of its magnets, ordered alloys and semimetals, every crystal of over 24 atoms, and those with Pr, Nd or a noble gas.", "properties": {"valence offset": {"bar": "missed, with a mean error in a change of 0.92 eV, against a bar of 0.35 and 1.76 for predicting no change", "least_change_taken_as_resolved": "0.95 eV"}, "conduction offset": {"bar": "missed, with a mean error in a change of 0.70 eV, against a bar of 0.35 and 1.42 for predicting no change", "least_change_taken_as_resolved": "0.95 eV"}}}, "known_limit": "Our DFT code often warns that a k-mesh, which is shifted off Γ, lacks the crystal's symmetry. For 107 bulk crystals with that warning, the HSE06 gaps were within 0.1 eV of VASP's. Its effect on the slabs is untested.", "warnings": ["Nothing tests how far the two crystals would react in time, or whether this interface could be grown. Other faces, endings or oxygen contents can give very different values."], "substrate": {"formula": "ScN", "space_group": "Fm-3m", "lattice_lengths_A": [4.503, 4.503, 4.503], "face": "(100)", "cells_in_the_ending": 1, "outer_planes_before_relaxing": "ScN, ScN at 2.3 Å", "on_the_relaxed_bare_face": "each element's outermost atom lies at a depth of 0.0 Å for N and 0.0 Å for Sc", "hse06_gap_eV": 0.92, "r2scan_rvv10_gap_without_spin_orbit_coupling_eV": 0.32, "spin_orbit_coupling_included": false, "bare_ionisation_energy_eV": 4.22, "bare_electron_affinity_eV": 3.3}, "film": {"formula": "KInTe2", "space_group": "I4/mcm", "lattice_lengths_A": [8.621, 8.621, 7.336], "face": "(211)", "cells_in_the_ending": 1, "outer_planes_before_relaxing": "KInTe, Te₂ at 0.9 Å, KInTe at 1.6 Å", "on_the_relaxed_bare_face": "each element's outermost atom lies at a depth of 0.0 Å for K, 0.2 Å for Te and 0.6 Å for In", "note": "The lattice lengths are the unstrained crystal's, and the bare levels the strained film's.", "hse06_gap_eV": 1.61, "r2scan_rvv10_gap_without_spin_orbit_coupling_eV": 1.31, "spin_orbit_coupling_included": true, "bare_ionisation_energy_eV": 5.01, "bare_electron_affinity_eV": 3.41}, "fit": "1 cell of KInTe₂(211) on 8 of ScN(100), with [1-1-1] along [01-3], in 81.1 Å² and 216 atoms; the film is strained by +1.5% and +0.1% in the plane and −0.4% along its normal", "values": {"valence_offset_eV": -0.2, "conduction_offset_eV": 0.48, "work_of_separation_J_per_m2": 0.55, "shortest_distance_across_A": 2.25, "interface_dipole_eV": 0.59, "alignment": "straddling (type I), with the lower conduction edge in ScN and the higher valence edge in ScN"}, "standard_errors": {}, "definitions": {"valence_offset_eV": "The film's valence edge less the substrate's.", "conduction_offset_eV": "The film's conduction edge less the substrate's.", "work_of_separation_J_per_m2": "The energy to part the interface into two relaxed slabs, with the film still strained.", "shortest_distance_across_A": "The shortest distance between an atom of the substrate and one of the film.", "interface_dipole_eV": "How far joining raises the film's levels against the substrate's, from where a common vacuum level puts them."}, "search": ["the learned potential PET-MAD, with D3's dispersion, relaxed 32 placings, and has a work of separation of 0.71 J/m² for this one", "ScN ends, before relaxing and in one cell of its face, in ScN, ScN at 2.3 Å", "KInTe₂ ends, before relaxing and in one cell of its face, in KInTe, Te₂ at 0.9 Å, KInTe at 1.6 Å"], "other_endings": [], "bonding": "shortest distance across 2.25 Å (In–N, the film's atom first); contacts within 1.17 times their covalent radii and 0.7 Å of both atoms' shortest: In–N 1.2 per nm² at 2.25 Å, Te–Sc 1.2 per nm² at 3.05 Å, K–N 1.2 per nm² at 3.15 Å, K–Sc 2.5 per nm² at 3.36–3.44 Å", "structure": {"cell_A": [[3.184, 6.369, 0.0], [-9.553, 6.369, 0.0], [0.0, 0.0, 57.6]], "symbols": "Sc N Sc N Sc N Sc N Sc N Sc N Sc N Sc N Sc N Sc N Sc N Sc N Sc N Sc N Sc N Sc N Sc N Sc N Sc N Sc N Sc N Sc N Sc N Sc N Sc N Sc N Sc N Sc N Sc N Sc N Sc N Sc N Sc N Sc N Sc N Sc N Sc N Sc N Sc N Sc N Sc N Sc N Sc N Sc N Sc N Sc N Sc N Sc N Sc N Sc N Sc N Sc N Sc N Sc N Sc N Sc N Sc N Sc N Sc N Sc N Sc N Sc N Sc N Sc N Sc N Sc N Sc N Sc N Sc N Sc N Sc N Sc N Sc N Sc N Sc N Sc N Sc N Sc N Sc N Sc N K In Te Te Te Te K In K In Te Te Te Te K In K In Te Te Te Te K In K In Te Te Te Te K In K In Te Te Te Te K In K In Te Te Te Te K In K In Te Te Te Te K In", "substrate_atoms": 160, "positions_from_the_learned_potential_A": [[-4.78, 7.96, 6.59], [-6.37, 6.37, 6.57], [-6.37, 6.37, 8.77], [-4.78, 7.96, 8.75], [-4.78, 7.96, 10.99], [-6.37, 6.37, 10.99], [-6.37, 6.37, 13.24], [-4.78, 7.96, 13.24], [-4.78, 7.96, 15.49], [-6.37, 6.37, 15.49], [-6.37, 6.37, 17.74], [-4.78, 7.96, 17.74], [-4.78, 7.96, 19.99], [-6.37, 6.37, 19.99], [-6.37, 6.37, 22.22], [-4.78, 7.96, 22.21], [-4.79, 7.97, 24.46], [-6.37, 6.38, 24.49], [-6.33, 6.31, 26.7], [-4.76, 7.97, 26.63], [-4.78, 11.14, 6.59], [-6.37, 9.55, 6.57], [-6.37, 9.55, 8.77], [-4.78, 11.14, 8.75], [-4.78, 11.15, 10.99], [-6.37, 9.55, 10.99], [-6.37, 9.55, 13.24], [-4.78, 11.15, 13.24], [-4.78, 11.15, 15.49], [-6.37, 9.55, 15.49], [-6.37, 9.55, 17.74], [-4.78, 11.15, 17.74], [-4.78, 11.15, 19.99], [-6.37, 9.55, 19.99], [-6.37, 9.55, 22.22], [-4.78, 11.15, 22.21], [-4.76, 11.16, 24.46], [-6.38, 9.54, 24.47], [-6.3, 9.6, 26.69], [-4.74, 11.15, 26.59], [-1.59, 4.78, 6.59], [-3.18, 3.18, 6.57], [-3.18, 3.18, 8.77], [-1.59, 4.78, 8.75], [-1.59, 4.78, 10.99], [-3.18, 3.18, 10.99], [-3.18, 3.18, 13.24], [-1.59, 4.78, 13.24], [-1.59, 4.78, 15.49], [-3.18, 3.18, 15.49], [-3.18, 3.18, 17.74], [-1.59, 4.78, 17.74], [-1.59, 4.78, 19.99], [-3.18, 3.18, 19.99], [-3.19, 3.19, 22.2], [-1.59, 4.77, 22.21], [-1.59, 4.78, 24.42], [-3.19, 3.2, 24.42], [-3.18, 3.14, 26.55], [-1.61, 4.78, 26.63], [-1.59, 7.96, 6.59], [-3.18, 6.37, 6.57], [-3.18, 6.37, 8.77], [-1.59, 7.96, 8.75], [-1.59, 7.96, 10.99], [-3.18, 6.37, 10.99], [-3.18, 6.37, 13.24], [-1.59, 7.96, 13.24], [-1.59, 7.96, 15.49], [-3.18, 6.37, 15.49], [-3.18, 6.37, 17.74], [-1.59, 7.96, 17.74], [-1.59, 7.96, 19.99], [-3.18, 6.37, 19.99], [-3.19, 6.37, 22.2], [-1.6, 7.96, 22.19], [-1.6, 7.97, 24.4], [-3.19, 6.37, 24.44], [-3.16, 6.39, 26.57], [-1.57, 7.96, 26.53], [-4.78, 4.78, 6.59], [-3.18, 9.55, 6.57], [-3.18, 9.55, 8.77], [-4.78, 4.78, 8.75], [-4.78, 4.78, 10.99], [-3.18, 9.55, 10.99], [-3.18, 9.55, 13.24], [-4.78, 4.78, 13.24], [-4.78, 4.78, 15.49], [-3.18, 9.55, 15.49], [-3.18, 9.55, 17.74], [-4.78, 4.78, 17.74], [-4.78, 4.78, 19.99], [-3.18, 9.55, 19.99], [-3.19, 9.56, 22.21], [-4.78, 4.78, 22.21], [-4.78, 4.78, 24.44], [-3.18, 9.56, 24.45], [-3.16, 9.53, 26.65], [-4.75, 4.77, 26.66], [-7.96, 7.96, 6.59], [-6.37, 12.74, 6.57], [-9.55, 6.37, 8.77], [-7.96, 7.96, 8.75], [-7.96, 7.96, 10.99], [0.0, 0.0, 10.99], [0.0, 0.0, 13.24], [-7.96, 7.96, 13.24], [-7.96, 7.96, 15.49], [0.0, 0.0, 15.49], [3.18, 6.37, 17.74], [-7.96, 7.96, 17.74], [-7.96, 7.96, 19.99], [-9.55, 6.37, 19.99], [-6.36, 12.73, 22.21], [-7.96, 7.96, 22.24], [-7.95, 7.96, 24.46], [-9.54, 6.38, 24.47], [3.11, 6.34, 26.64], [-7.98, 7.96, 26.84], [1.59, 4.78, 6.59], [0.0, 3.18, 6.57], [0.0, 3.18, 8.77], [1.59, 4.78, 8.75], [1.59, 4.78, 10.99], [-0.0, 3.18, 10.99], [0.0, 3.18, 13.24], [1.59, 4.78, 13.24], [1.59, 4.78, 15.49], [0.0, 3.18, 15.49], [0.0, 3.18, 17.74], [1.59, 4.78, 17.74], [1.59, 4.78, 19.99], [0.0, 3.18, 19.99], [0.0, 3.18, 22.21], [1.6, 4.77, 22.21], [1.59, 4.76, 24.45], [0.01, 3.18, 24.47], [-0.09, 3.22, 26.66], [1.56, 4.81, 26.6], [-1.59, 1.59, 6.59], [0.0, 6.37, 6.57], [0.0, 6.37, 8.77], [-1.59, 1.59, 8.75], [-1.59, 1.59, 10.99], [-0.0, 6.37, 10.99], [0.0, 6.37, 13.24], [-1.59, 1.59, 13.24], [-1.59, 1.59, 15.49], [0.0, 6.37, 15.49], [0.0, 6.37, 17.74], [-1.59, 1.59, 17.74], [-1.59, 1.59, 19.99], [0.0, 6.37, 19.99], [0.0, 6.36, 22.2], [-1.59, 1.59, 22.19], [-1.58, 1.58, 24.41], [-0.01, 6.35, 24.42], [0.0, 6.39, 26.57], [-1.62, 1.58, 26.5], [-2.14, 4.9, 51.03], [-7.12, 7.64, 50.44], [-5.72, 11.94, 50.9], [-0.39, 7.87, 50.48], [-4.46, 7.6, 50.49], [0.74, 3.37, 49.74], [-5.66, 4.26, 49.48], [-0.95, 1.08, 49.53], [-5.7, 10.15, 47.79], [-0.97, 7.06, 47.8], [-2.56, 4.73, 47.52], [-6.87, 6.79, 47.06], [1.67, 6.73, 46.86], [-2.6, 8.84, 46.36], [0.55, 3.34, 46.12], [-4.23, 6.54, 46.12], [-2.69, 2.86, 44.41], [-7.46, 6.04, 44.41], [-5.9, 10.1, 44.16], [-0.63, 5.81, 43.67], [-4.81, 5.77, 43.45], [0.46, 1.48, 42.96], [-2.75, 8.71, 42.72], [2.02, 5.54, 42.72], [-5.99, 8.23, 41.01], [-1.21, 5.04, 41.01], [-2.84, 2.73, 40.76], [-7.12, 4.81, 40.27], [1.44, 4.77, 40.06], [-2.84, 6.85, 39.56], [0.31, 1.35, 39.32], [-4.46, 4.54, 39.32], [0.26, 7.23, 37.61], [-4.52, 10.41, 37.61], [-6.14, 8.1, 37.36], [-0.87, 3.81, 36.87], [-5.04, 3.77, 36.66], [-6.14, 12.22, 36.16], [-2.99, 6.72, 35.92], [-7.77, 9.91, 35.92], [-6.23, 6.24, 34.21], [-1.45, 3.04, 34.21], [0.11, 7.11, 33.97], [-4.22, 9.18, 33.48], [1.21, 2.82, 33.26], [-3.15, 4.85, 32.84], [-6.32, 12.28, 32.54], [-1.57, 8.88, 32.55], [-0.0, 5.29, 30.91], [-4.81, 8.39, 30.85], [-6.47, 6.15, 30.25], [-1.08, 2.06, 29.86], [-2.18, 8.09, 29.81], [-6.38, 10.37, 29.62], [-3.5, 4.69, 29.5], [-8.04, 8.15, 29.07]], "relaxed_positions_A": [[-4.78, 7.96, 6.59], [-6.37, 6.37, 6.57], [-6.37, 6.37, 8.77], [-4.78, 7.96, 8.75], [-4.78, 7.96, 10.99], [-6.37, 6.37, 10.99], [-6.37, 6.37, 13.24], [-4.78, 7.96, 13.24], [-4.78, 7.96, 15.49], [-6.37, 6.37, 15.49], [-6.37, 6.37, 17.74], [-4.78, 7.96, 17.74], [-4.78, 7.96, 19.99], [-6.37, 6.37, 19.99], [-6.37, 6.37, 22.24], [-4.78, 7.96, 22.23], [-4.79, 7.97, 24.49], [-6.37, 6.38, 24.52], [-6.33, 6.32, 26.75], [-4.76, 7.97, 26.67], [-4.78, 11.14, 6.59], [-6.37, 9.55, 6.57], [-6.37, 9.55, 8.77], [-4.78, 11.14, 8.75], [-4.78, 11.15, 10.99], [-6.37, 9.55, 10.99], [-6.37, 9.55, 13.24], [-4.78, 11.15, 13.24], [-4.78, 11.15, 15.49], [-6.37, 9.55, 15.49], [-6.37, 9.55, 17.74], [-4.78, 11.15, 17.74], [-4.78, 11.15, 19.99], [-6.37, 9.55, 19.99], [-6.37, 9.56, 22.24], [-4.78, 11.15, 22.23], [-4.77, 11.15, 24.5], [-6.38, 9.54, 24.5], [-6.3, 9.59, 26.74], [-4.74, 11.15, 26.63], [-1.59, 4.78, 6.59], [-3.18, 3.18, 6.57], [-3.18, 3.18, 8.77], [-1.59, 4.78, 8.75], [-1.59, 4.78, 10.99], [-3.18, 3.18, 10.99], [-3.18, 3.18, 13.24], [-1.59, 4.78, 13.24], [-1.59, 4.78, 15.49], [-3.18, 3.18, 15.49], [-3.18, 3.18, 17.74], [-1.59, 4.78, 17.74], [-1.59, 4.78, 19.99], [-3.18, 3.18, 19.99], [-3.18, 3.18, 22.22], [-1.59, 4.77, 22.23], [-1.59, 4.78, 24.45], [-3.19, 3.2, 24.45], [-3.18, 3.15, 26.6], [-1.61, 4.78, 26.67], [-1.59, 7.96, 6.59], [-3.18, 6.37, 6.57], [-3.18, 6.37, 8.77], [-1.59, 7.96, 8.75], [-1.59, 7.96, 10.99], [-3.18, 6.37, 10.99], [-3.18, 6.37, 13.24], [-1.59, 7.96, 13.24], [-1.59, 7.96, 15.49], [-3.18, 6.37, 15.49], [-3.18, 6.37, 17.74], [-1.59, 7.96, 17.74], [-1.59, 7.96, 19.99], [-3.18, 6.37, 19.99], [-3.19, 6.37, 22.22], [-1.59, 7.96, 22.21], [-1.6, 7.97, 24.44], [-3.19, 6.37, 24.47], [-3.16, 6.39, 26.62], [-1.58, 7.96, 26.58], [-4.78, 4.78, 6.59], [-3.18, 9.55, 6.57], [-3.18, 9.55, 8.77], [-4.78, 4.78, 8.75], [-4.78, 4.78, 10.99], [-3.18, 9.55, 10.99], [-3.18, 9.55, 13.24], [-4.78, 4.78, 13.24], [-4.78, 4.78, 15.49], [-3.18, 9.55, 15.49], [-3.18, 9.55, 17.74], [-4.78, 4.78, 17.74], [-4.78, 4.78, 19.99], [-3.18, 9.55, 19.99], [-3.19, 9.56, 22.23], [-4.78, 4.79, 22.23], [-4.78, 4.78, 24.47], [-3.18, 9.56, 24.48], [-3.16, 9.54, 26.69], [-4.75, 4.77, 26.69], [-7.96, 7.96, 6.59], [-6.37, 12.74, 6.57], [-9.55, 6.37, 8.77], [-7.96, 7.96, 8.75], [-7.96, 7.96, 10.99], [0.0, 0.0, 10.99], [0.0, 0.0, 13.24], [-7.96, 7.96, 13.24], [-7.96, 7.96, 15.49], [0.0, 0.0, 15.49], [3.18, 6.37, 17.74], [-7.96, 7.96, 17.74], [-7.96, 7.96, 19.99], [-9.55, 6.37, 19.99], [-6.36, 12.73, 22.24], [-7.96, 7.96, 22.26], [-7.95, 7.96, 24.49], [-9.54, 6.38, 24.5], [3.12, 6.35, 26.69], [-7.97, 7.96, 26.89], [1.59, 4.78, 6.59], [0.0, 3.18, 6.57], [0.0, 3.18, 8.77], [1.59, 4.78, 8.75], [1.59, 4.78, 10.99], [0.0, 3.18, 10.99], [0.0, 3.18, 13.24], [1.59, 4.78, 13.24], [1.59, 4.78, 15.49], [0.0, 3.18, 15.49], [0.0, 3.18, 17.74], [1.59, 4.78, 17.74], [1.59, 4.78, 19.99], [0.0, 3.18, 19.99], [0.0, 3.18, 22.23], [1.6, 4.77, 22.23], [1.59, 4.76, 24.49], [0.01, 3.18, 24.5], [-0.07, 3.22, 26.7], [1.56, 4.8, 26.64], [-1.59, 1.59, 6.59], [0.0, 6.37, 6.57], [0.0, 6.37, 8.77], [-1.59, 1.59, 8.75], [-1.59, 1.59, 10.99], [0.0, 6.37, 10.99], [0.0, 6.37, 13.24], [-1.59, 1.59, 13.24], [-1.59, 1.59, 15.49], [0.0, 6.37, 15.49], [0.0, 6.37, 17.74], [-1.59, 1.59, 17.74], [-1.59, 1.59, 19.99], [0.0, 6.37, 19.99], [0.0, 6.37, 22.23], [-1.59, 1.59, 22.21], [-1.58, 1.58, 24.45], [-0.01, 6.36, 24.45], [-0.0, 6.39, 26.62], [-1.62, 1.58, 26.56], [-2.15, 4.89, 51.13], [-7.14, 7.63, 50.54], [-5.74, 11.94, 51.0], [-0.41, 7.86, 50.58], [-4.47, 7.6, 50.59], [0.72, 3.37, 49.85], [-5.68, 4.25, 49.58], [-0.96, 1.08, 49.63], [-5.71, 10.15, 47.89], [-0.98, 7.06, 47.9], [-2.58, 4.73, 47.62], [-6.89, 6.78, 47.16], [1.65, 6.73, 46.96], [-2.62, 8.84, 46.46], [0.54, 3.34, 46.22], [-4.24, 6.54, 46.22], [-2.7, 2.86, 44.51], [-7.48, 6.03, 44.51], [-5.92, 10.1, 44.26], [-0.65, 5.8, 43.77], [-4.82, 5.76, 43.55], [0.45, 1.47, 43.06], [-2.77, 8.71, 42.82], [2.01, 5.54, 42.82], [-6.0, 8.23, 41.11], [-1.23, 5.04, 41.11], [-2.85, 2.73, 40.86], [-7.13, 4.8, 40.37], [1.43, 4.77, 40.16], [-2.86, 6.84, 39.66], [0.3, 1.34, 39.42], [-4.48, 4.54, 39.42], [0.25, 7.23, 37.71], [-4.53, 10.41, 37.71], [-6.16, 8.1, 37.47], [-0.88, 3.81, 36.97], [-5.06, 3.77, 36.76], [-6.16, 12.21, 36.26], [-3.0, 6.72, 36.02], [-7.78, 9.91, 36.02], [-6.24, 6.23, 34.31], [-1.47, 3.04, 34.31], [0.09, 7.1, 34.07], [-4.23, 9.19, 33.57], [1.19, 2.82, 33.36], [-3.18, 4.84, 32.94], [-6.32, 12.27, 32.61], [-1.59, 8.87, 32.64], [-0.0, 5.28, 30.94], [-4.81, 8.42, 30.91], [-6.42, 6.15, 30.36], [-1.08, 1.98, 30.0], [-2.16, 8.11, 29.94], [-6.43, 10.36, 29.69], [-3.48, 4.67, 29.58], [-8.06, 8.1, 29.13]], "largest_force_eV_per_A": 0.017}, "run_times": ["structure search with the learned potential PET-MAD and D3 (216 atoms): 398 s on 16 vCPUs (AMD EPYC).", "r²SCAN+rVV10 potentials and edges of a bulk crystal in our DFT code, 2 runs (2 to 8 atoms): 3 to 5 s each on 16 vCPUs (AMD EPYC).", "HSE06 band edges of a bulk crystal in our DFT code, 2 runs (2 to 8 atoms): 4 to 10 s each on 16 vCPUs (AMD EPYC).", "r²SCAN+rVV10 relaxation of a slab in our DFT code, 3 runs (56 to 216 atoms): 65 to 593 s each on 16 vCPUs (AMD EPYC, Intel Xeon).", "r²SCAN+rVV10 single point of a slab in our DFT code, 3 runs (56 to 216 atoms): 34 to 383 s each on 16 vCPUs (AMD EPYC, Intel Xeon)."]}